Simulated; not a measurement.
{"material": "Pnma HfSi(110) on Pnma Ca₂Sn(001)", "family": "metals on semiconductors and insulators", "design": {"substrate": "Ca2Sn", "film": "HfSi", "fit": 1}, "method": "One abrupt interface between two stoichiometric slabs in vacuum, at 0 K, with the film strained to the substrate. Indices are on the axes of each space group's standard setting. Each crystal was relaxed beforehand in r²SCAN+rVV10 in VASP. The learned potential PET-MAD ranked its faces and endings, and with D3 chose the arrangement, and but for magnetic metals and some other magnets set the film's thinning and inner displacements and each slab's far face, which DFT holds as they are. r²SCAN+rVV10 in our DFT code (PAW, 480 eV, dipole correction) relaxed up to 6 Å on each side of the interface, and the same atoms of each slab alone, for up to three pairs of endings. The values are those of the pair with the highest work of separation less the cost of its two cuts, which is the potential's less what the bare slabs gain in DFT. Band edges are those of the unstrained bulk crystals in HSE06, plus any spin–orbit shift from r²SCAN in VASP, lined up by the atoms' potentials in each slab's middle, and followed to the interface along any field there.", "check_against_measurements": {"summary": "The barriers were compared with published measurements on 249 pairs, whatever face was measured and with a pair's two barriers related by its measured gap, and were 0.45 eV off for electrons and 0.53 for holes (root mean square), with the largest misses on wide gaps. Their differences between two substrates under one metal beat predicting none, though for electrons only narrowly without the gaps of over 5 eV, but those between two metals on one substrate didn't: they were 0.44 eV off against 0.38, though 70% of those measured at 0.2 eV or more had the right sign. The works were compared with those of 62 pairs, mostly from liquid drops on ceramics or glass and then raised by 28% (the median by which the solid metals' calculated surface energies exceed their liquids' measured surface tensions), and were 0.76 J/m² too high on average, most of all on nitrides, SiC and diamond, and their differences were worse than predicting none (1.04 against 0.54 J/m²). The dipole is unchecked. Where two metals' barriers were calculated to differ by 0.65 eV or more, the measured difference was typically a third of that, so a ranking of metals is the calculation's, and may not hold in real contacts. The 25 electron barriers that were calculated at 0.6 eV or less, with 1.5 eV or more for holes, were 0.5 eV too low on average. About a fifth of the library was added after this comparison: most of its magnets, ordered alloys and semimetals, every crystal of over 24 atoms, and those with Pr, Nd or a noble gas. Eleven electron barriers with those metals, seven of them Cr's, were then 0.77 eV off, or 0.43 without Cr on BN, which was 2.2 eV too low. Three more were stopped unfinished.", "properties": {"electron barrier": {"bar": "missed, with an error in a change of substrate of 0.63 eV, against a bar of 0.40 and 1.31 for predicting no change", "least_change_taken_as_resolved": "0.65 eV"}, "hole barrier": {"bar": "missed, with an error in a change of substrate of 0.80 eV, against a bar of 0.40 and 1.71 for predicting no change", "least_change_taken_as_resolved": "0.8 eV"}}, "failed": {"a barrier's change between two metals on one substrate": "an error of 0.44 eV, against a bar of 0.40 and 0.38 for predicting no change", "work of separation": "an error in a change of 1.04 J/m², against a bar of 0.45 and 0.54 for predicting no change"}}, "known_limit": "Against measurements of liquid metals on crystals with a gap, this method's works of separation did worse than predicting no change. They are those of ideal, clean faces, and can be many times the measured ones, above all on diamond, SiC and nitrides.", "warnings": ["Nothing tests how far the two crystals would react in time, or whether this interface could be grown. Other faces, endings or oxygen contents can give very different values."], "caution": "Some of these results are doubtful; see the notes after them.", "substrate": {"formula": "Ca2Sn", "space_group": "Pnma", "lattice_lengths_A": [7.907, 5.04, 9.531], "face": "(001)", "cells_in_the_ending": 1, "outer_planes_before_relaxing": "Ca, Sn at 0.7 Å, Ca at 1.1 Å, Ca at 2.4 Å", "on_the_relaxed_bare_face": "each element's outermost atom lies at a depth of 0.0 Å for Ca and 0.6 Å for Sn", "hse06_gap_eV": 0.38, "r2scan_rvv10_gap_without_spin_orbit_coupling_eV": 0.31, "spin_orbit_coupling_included": true, "bare_ionisation_energy_eV": 2.77, "bare_electron_affinity_eV": 2.39}, "film": {"formula": "HfSi", "space_group": "Pnma", "lattice_lengths_A": [6.853, 3.761, 5.218], "face": "(110)", "cells_in_the_ending": 1, "outer_planes_before_relaxing": "Hf, Si₂ at 0.6 Å, Hf at 1.2 Å, Hf at 1.6 Å", "on_the_relaxed_bare_face": "each element's outermost atom lies at a depth of 0.0 Å for Hf and 0.1 Å for Si", "note": "The lattice lengths are the unstrained crystal's, and the bare levels the strained film's.", "bare_work_function_eV": 3.72}, "fit": "1 cell of HfSi(110) on 1 of Ca₂Sn(001), with [001] along [010], in 39.9 Å² and 58 atoms; the film is strained by +1.1% and −3.4% in the plane and +1.0% along its normal", "values": {"electron_barrier_eV": 0.35, "hole_barrier_eV": 0.03, "work_of_separation_J_per_m2": 1.71, "shortest_distance_across_A": 2.7, "interface_dipole_eV": 0.98}, "standard_errors": {"electron_barrier_eV": 0.21, "hole_barrier_eV": 0.21, "interface_dipole_eV": 0.31, "shortest_distance_across_A": 0.06}, "definitions": {"electron_barrier_eV": "The substrate's conduction edge less the Fermi level.", "hole_barrier_eV": "The Fermi level less the substrate's valence edge.", "work_of_separation_J_per_m2": "The energy to part the interface into two relaxed slabs, with the film still strained.", "shortest_distance_across_A": "The shortest distance between an atom of the substrate and one of the film.", "interface_dipole_eV": "How far joining raises the film's levels against the substrate's, from where a common vacuum level puts them.", "standard_errors": "Rough allowances for tied endings, a field in a slab, charge in r²SCAN's bands or a semimetal's gap on the k-mesh. They aren't statistical, and leave out the method's own error."}, "search": ["the learned potential PET-MAD, with D3's dispersion, relaxed 32 placings of 2 pairs of endings, and has a work of separation of 1.89 J/m² for this one", "Ca₂Sn ends, before relaxing and in one cell of its face, in Ca, Sn at 0.7 Å, Ca at 1.1 Å, Ca at 2.4 Å", "HfSi ends, before relaxing and in one cell of its face, in Hf, Si₂ at 0.6 Å, Hf at 1.2 Å, Hf at 1.6 Å"], "other_endings": ["in the same DFT with HfSi ending in Si, Hf at 0.4 Å, Hf at 0.9 Å, Si₂ at 1.5 Å (the cut goes through a plane of Si₂, and leaves it partly filled, with Si), which ranks 0.04 J/m² behind: electron barrier 0.23 eV, hole barrier 0.15 eV, dipole +1.46 eV and work of separation 1.71 J/m², with a bare work function of 4.08 eV for HfSi and Si–Sn nearest across (its joined cell's furthest atom, of Sn, moved 0.48 Å)", "another pair of endings ties with the first, in this ranking or in the potential's alone, so its values could have come first"], "bonding": "shortest distance across 2.70 Å (Si–Sn, the film's atom first); contacts within 1.17 times their covalent radii and 0.7 Å of both atoms' shortest: Si–Sn 2.5 per nm² at 2.70 Å, Hf–Sn 2.5 per nm² at 2.94 Å, Si–Ca 10.0 per nm² at 2.96–3.09 Å, Hf–Ca 7.5 per nm² at 3.31–3.63 Å", "structure": {"cell_A": [[5.04, 0.0, 0.0], [0.0, 7.907, 0.0], [0.0, 0.0, 48.0]], "symbols": "Ca Sn Ca Ca Sn Ca Ca Sn Ca Ca Sn Ca Ca Sn Ca Ca Sn Ca Ca Sn Ca Ca Sn Ca Ca Sn Ca Ca Sn Ca Hf Si Si Hf Hf Si Si Hf Hf Si Si Hf Hf Si Si Hf Hf Si Si Hf Hf Si Si Hf Hf Si Si Hf", "substrate_atoms": 30, "positions_from_the_learned_potential_A": [[3.78, 3.78, 6.91], [1.26, 2.05, 7.47], [1.25, 6.81, 7.6], [3.78, 1.15, 9.07], [3.77, 5.93, 9.37], [1.26, 3.79, 10.15], [1.26, 7.76, 11.36], [3.78, 1.98, 12.11], [3.78, 5.2, 12.47], [1.26, 2.71, 13.82], [1.26, 5.93, 14.19], [3.78, 0.18, 14.9], [3.78, 4.13, 16.16], [1.26, 1.97, 16.87], [1.26, 6.67, 17.24], [3.78, 1.24, 18.59], [3.78, 5.93, 18.95], [1.26, 3.77, 19.66], [1.26, 7.73, 20.93], [3.78, 1.98, 21.64], [3.78, 5.2, 22.0], [1.26, 2.71, 23.36], [1.26, 5.93, 23.72], [3.77, 0.18, 24.43], [3.8, 4.04, 25.6], [1.29, 1.94, 26.38], [1.22, 6.67, 26.83], [3.84, 1.27, 28.19], [3.67, 5.55, 28.38], [1.17, 3.83, 29.26], [5.03, 6.19, 41.09], [2.52, 7.13, 40.95], [0.12, 3.62, 40.72], [2.56, 4.52, 40.04], [1.3, 1.39, 39.65], [3.78, 2.24, 39.34], [1.27, 6.73, 38.91], [3.84, 7.58, 38.49], [0.05, 4.49, 38.04], [2.65, 5.36, 37.53], [0.11, 1.91, 37.31], [2.57, 2.76, 36.86], [1.31, 7.58, 36.37], [3.75, 0.54, 35.93], [1.24, 4.98, 35.65], [3.83, 5.84, 35.2], [0.05, 2.75, 34.73], [2.63, 3.61, 34.27], [0.12, 0.15, 34.04], [2.57, 1.02, 33.55], [1.3, 5.83, 33.06], [3.78, 6.67, 32.66], [1.24, 3.26, 32.29], [3.81, 4.11, 31.9], [0.03, 1.0, 31.55], [2.64, 1.87, 30.89], [5.03, 6.38, 30.57], [2.46, 7.22, 30.48]], "relaxed_positions_A": [[3.78, 3.78, 6.91], [1.26, 2.05, 7.47], [1.25, 6.81, 7.6], [3.78, 1.15, 9.07], [3.77, 5.93, 9.37], [1.26, 3.79, 10.15], [1.26, 7.76, 11.36], [3.78, 1.98, 12.11], [3.78, 5.2, 12.47], [1.26, 2.71, 13.82], [1.26, 5.93, 14.19], [3.78, 0.18, 14.9], [3.78, 4.13, 16.16], [1.26, 1.97, 16.87], [1.26, 6.67, 17.24], [3.78, 1.24, 18.59], [3.78, 5.93, 18.95], [1.26, 3.77, 19.66], [1.26, 7.73, 20.93], [3.78, 1.98, 21.64], [3.78, 5.2, 22.0], [1.26, 2.71, 23.36], [1.26, 5.93, 23.72], [3.77, 0.17, 24.43], [3.78, 4.02, 25.58], [1.25, 1.9, 26.36], [1.21, 6.65, 26.88], [3.81, 1.27, 28.18], [3.66, 5.52, 28.38], [1.18, 3.8, 29.26], [5.04, 6.25, 41.12], [2.52, 7.19, 40.99], [0.12, 3.68, 40.76], [2.57, 4.58, 40.08], [1.31, 1.45, 39.68], [3.79, 2.3, 39.37], [1.27, 6.79, 38.94], [3.84, 7.64, 38.53], [0.05, 4.55, 38.07], [2.65, 5.41, 37.56], [0.11, 1.97, 37.35], [2.58, 2.82, 36.9], [1.31, 7.64, 36.4], [3.76, 0.6, 35.96], [1.22, 5.03, 35.66], [3.81, 5.9, 35.21], [0.07, 2.78, 34.75], [2.64, 3.64, 34.28], [0.13, 0.18, 34.06], [2.59, 1.05, 33.55], [1.32, 5.83, 33.07], [3.8, 6.68, 32.66], [1.25, 3.27, 32.27], [3.82, 4.12, 31.91], [0.08, 0.97, 31.56], [2.7, 1.87, 30.91], [5.08, 6.38, 30.52], [2.52, 7.21, 30.5]], "largest_force_eV_per_A": 0.017}, "notes_on_the_results": {"warnings": ["The Fermi level has reached r²SCAN's own valence band, whose carriers hold it back, so the barriers are less sure. The edges are read just behind the relaxed atoms."]}, "run_times": ["structure search with the learned potential PET-MAD and D3 (58 atoms): 176 s on 16 vCPUs (AMD EPYC).", "r²SCAN+rVV10 potentials and edges of a bulk crystal in our DFT code (12 atoms): 7 s on 16 vCPUs (AMD EPYC).", "HSE06 band edges of a bulk crystal in our DFT code (12 atoms): 13 s on 16 vCPUs (AMD EPYC).", "r²SCAN+rVV10 relaxation of a slab in our DFT code, 5 runs (28 to 58 atoms): 45 to 187 s each on 16 vCPUs (Intel Xeon).", "r²SCAN+rVV10 single point of a slab in our DFT code, 5 runs (28 to 58 atoms): 36 to 210 s each on 16 vCPUs (Intel Xeon)."]}